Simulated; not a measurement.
{"formula": "Sr3AlP3", "space_group": "Pnma", "property": "effective masses", "method": {"name": "r²SCAN+rVV10 without spin–orbit coupling or phonons, as the bare bands' conductivity masses, averaged over each edge's carriers at 300 K", "program": "The DFT code and BoltzTraP2 26.3.1", "known_error": "In our tests against HSE06 with spin–orbit coupling, r²SCAN's mean masses were 8% off for the electrons of 12 semiconductors and 13% off for the holes of nine, which were mostly too light."}, "notes": ["A carrier's mass is the harmonic mean over directions.", "The distance to the next band is the least at one k-point, among the states within 0.1 eV of the edge."], "caution": "The crystal's structure or ground state is in some doubt; see the notes after the results.", "values": {"electron_mass_mₑ": 0.4, "electron_masses_by_direction_mₑ": {"along b": 0.19, "along a": 0.71, "along c": 1.1}, "electron_density_of_states_mass_mₑ": 0.52, "effective_density_of_conduction_states_at_300_K_per_cm3": 9.4e+18, "conduction_bottom_at": "Γ", "distance_to_the_next_conduction_band_eV": 0.2, "hole_mass_mₑ": 0.85, "hole_masses_by_direction_mₑ": {"along b": 0.37, "along c": 2.0, "along a": 3.5}, "hole_density_of_states_mass_mₑ": 1.2, "effective_density_of_valence_states_at_300_K_per_cm3": 3.4e+19, "valence_top_at": "Γ", "distance_to_the_next_valence_band_eV": 0.0}, "structure": {"cell": {"a": 12.731, "b": 4.245, "c": 13.507}, "sites": [["Sr", "4c", 0.0798, 0.25, 0.1038], ["Sr", "4c", 0.276, 0.25, 0.2953], ["Sr", "4c", 0.3635, 0.25, -0.0005], ["Al", "4c", 0.0565, 0.25, 0.7049], ["P", "4c", 0.0375, 0.25, 0.3446], ["P", "4c", 0.0887, 0.25, 0.8794], ["P", "4c", 0.2293, 0.25, 0.6286]], "relaxed_in": "r²SCAN+rVV10", "starting_structure": "a guess, made by putting other elements into another crystal's structure, and relaxing or resizing it with learned potentials"}, "ground_state": {"method": "r²SCAN+rVV10", "program": "dft", "energy_above_hull_meV_per_atom": 17, "magnetic_order": "none"}, "notes_on_the_results": {"notes": ["The remaining notes are on the crystal's structure and ground state.", "The crystal lies 17 meV per atom above another structure of this formula, one built by analogy with a form of Sr₃GaP₃, in space group Cmce.", "At its size, the gap in r²SCAN+rVV10 is typically 20 to 40% too narrow, by our tests, and can be under half the real one."]}, "run_times": {"this_property": ["r²SCAN+rVV10 single point with band energies, 6 runs (28 atoms, 12 k-points): from 14 s (bands at 24 k-points) to 53 s (bands at 320 k-points) on 16 vCPUs (AMD EPYC), summing to 3.8 min.", "BoltzTraP2, band interpolation and Boltzmann transport (28 atoms, 11 bands, 481 irreducible k-points): 11 s on 4 vCPUs (AMD EPYC).", "Together these used 61 vCPU-minutes."]}}